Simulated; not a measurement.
{"formula": "NaAc2TaO6", "space_group": "P2_1/c", "property": "band gap", "method": {"name": "HSE06, without phonons or spin–orbit coupling, but for the values that name the coupling", "program": "dft"}, "notes": ["The change that spin–orbit coupling makes to the gap is from HSE06 made self-consistent with it.", "Coordinates of k are in the reciprocal axes of the conventional cell."], "values": {"band_gap_eV": 5.8, "gap_type": "indirect", "valence_top_at": "zone-boundary point k = (0, 0.5, 0)", "conduction_bottom_at": "Γ", "least_direct_gap_eV": 5.91, "least_direct_gap_at": "zone-boundary point k = (0.5, 0, 0)", "band_gap_with_spin_orbit_eV": 5.75, "least_direct_gap_with_spin_orbit_eV": 5.82}, "structure": {"cell": {"a": 5.834, "b": 6.024, "c": 10.107, "beta": 124.97}, "sites": [["Na", "2a", 0, 0, 0], ["Ac", "4e", 0.2369, 0.0511, 0.7479], ["Ta", "2d", 0.5, 0, 0.5], ["O", "4e", 0.1772, 0.181, 0.4549], ["O", "4e", 0.2666, 0.726, 0.4437], ["O", "4e", 0.3672, 0.0374, 0.2707]], "relaxed_in": "r²SCAN", "starting_structure": "a guess, made by putting other elements into another crystal's structure, and relaxing or resizing it with learned potentials"}, "ground_state": {"method": "r²SCAN", "program": "dft", "energy_above_hull_meV_per_atom": 0, "band_gap_eV": 4.72, "band_gap_with_spin_orbit_eV": 4.67, "magnetic_order": "none"}, "notes_on_the_results": {"on_the_method": {"known_error": "In our tests on 35 oxides of early transition metals to which it gave over 4 eV, HSE06's gap was always wider than the measured one, mostly an edge of absorption, by 1.0 eV on average."}}, "run_times": {"this_property": ["HSE06 single point with band energies, 2 runs (20 atoms): 30 s (24 k-points, bands at 7 k-points) and 45 s (18 k-points, bands at 3 k-points) on 32 vCPUs (Intel Xeon).", "HSE06+SOC single point with band energies (20 atoms, 18 k-points, bands at 3 k-points): 28 min on 32 vCPUs (Intel Xeon).", "Together these used 16 vCPU-hours."]}}